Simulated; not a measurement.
{"series": "Adsorption of the chlorosilanes on fluorinated β-Ga₂O₃(010), with 2.9 terminal F and 8.7 bridging F per nm², beyond DFT", "what_changes": "the number of Cl", "about": "These values are gathered from the members' own records, and the series may have further members that aren't given here. A pair of members is compared in the methods that have both. The methods disagree on it if two put it in opposite orders, each by more than any stated margin, and it's otherwise too close to tell if one is within that margin. Signs are counted likewise. A percentage is null where the mean size is within the margin. Agreement between methods doesn't show that they're right.", "quantities": [{"quantity": "adsorption energy, in eV", "methods_and_checks": ["Plane-wave PAW DFT, with one adsorbate in a periodic slab's cell. A learned potential proposed the poses, r²SCAN+rVV10 relaxed the best, and the other functionals took its lowest structure, which they relaxed again on metals and left as it was elsewhere, so another form may be lower in them. Each value is for the lowest structure found in which the adsorbate stays whole, counted from the clean slab and the free adsorbate, and is negative for binding. A member that reacted in every start, or in effect in its lowest structure, is missing. Reactions weren't searched for and no barrier was calculated, so a member with no remark on a lower product may be only metastable too. Members can also differ in their cell, as each one's coverage shows, and unlike surfaces in their slab's thickness and in how fully they're ended. The methods beyond DFT are single points on r²SCAN+rVV10's structures. The RPA takes the whole slab and PBEsol's orbitals, and rSE adds renormalised single excitations. A CCSD(T)-corrected value is RPA+rSE's on the slab, or failing that r²SCAN+rVV10's, plus CCSD(T)'s difference from it on a capped cluster."], "members": [{"member": "SiH4", "note": "0.7 per nm²; H bonded to the surface's Ga at 1.82 Å; counted from a metastable form of the clean slab; in r²SCAN+rVV10 its class is unchecked against measurements; in RPA+rSE its class is unchecked against measurements", "RPA+rSE": -0.56, "RPA": -0.44, "r²SCAN+rVV10": -0.64, "rev-vdW-DF2": -0.53, "RPBE-D3": -0.43, "HSE06-D3": -0.62, "ωB97M-V": -0.59}, {"member": "SiCl4", "note": "0.7 per nm²; Si bonded to the surface's F at 1.81 Å; counted from a metastable form of the clean slab; the search also met a lower product of a reaction, at -1.71 eV in r²SCAN+rVV10; in r²SCAN+rVV10 its class is unchecked against measurements; in RPA+rSE its class is unchecked against measurements", "RPA+rSE": -0.66, "RPA": -0.4, "r²SCAN+rVV10": -0.78, "rev-vdW-DF2": -0.53, "RPBE-D3": -0.16, "HSE06-D3": -0.72, "ωB97M-V": -0.73}], "agreement": {"margin": 0.05, "all methods": {"on_each_member's_sign": {"agree": 2, "disagree": 0}, "on_each_pair's_order": {"agree": 0, "disagree": 1}}, "RPA against RPA+rSE": {"on_each_member's_sign": {"agree": 2, "disagree": 0}, "on_each_pair's_order": {"agree": 0, "disagree": 0, "too_close_to_tell": 1}, "mean_difference": 0.19, "mean_absolute_difference_as_percent_of_the_mean_size": 31.1, "mean_absolute_difference_in_changes_between_members_as_percent_of_their_mean_size": 140.0}, "r²SCAN+rVV10 against RPA+rSE": {"on_each_member's_sign": {"agree": 2, "disagree": 0}, "on_each_pair's_order": {"agree": 1, "disagree": 0}, "mean_difference": -0.1, "mean_absolute_difference_as_percent_of_the_mean_size": 16.4, "mean_absolute_difference_in_changes_between_members_as_percent_of_their_mean_size": 40.0}, "rev-vdW-DF2 against RPA+rSE": {"on_each_member's_sign": {"agree": 2, "disagree": 0}, "on_each_pair's_order": {"agree": 0, "disagree": 0, "too_close_to_tell": 1}, "mean_difference": 0.08, "mean_absolute_difference_as_percent_of_the_mean_size": 13.1, "mean_absolute_difference_in_changes_between_members_as_percent_of_their_mean_size": 100.0}, "RPBE-D3 against RPA+rSE": {"on_each_member's_sign": {"agree": 2, "disagree": 0}, "on_each_pair's_order": {"agree": 0, "disagree": 1}, "mean_difference": 0.315, "mean_absolute_difference_as_percent_of_the_mean_size": 51.6, "mean_absolute_difference_in_changes_between_members_as_percent_of_their_mean_size": 370.0}, "HSE06-D3 against RPA+rSE": {"on_each_member's_sign": {"agree": 2, "disagree": 0}, "on_each_pair's_order": {"agree": 1, "disagree": 0}, "mean_difference": -0.06, "mean_absolute_difference_as_percent_of_the_mean_size": 9.8, "mean_absolute_difference_in_changes_between_members_as_percent_of_their_mean_size": 0.0}, "ωB97M-V against RPA+rSE": {"on_each_member's_sign": {"agree": 2, "disagree": 0}, "on_each_pair's_order": {"agree": 1, "disagree": 0}, "mean_difference": -0.05, "mean_absolute_difference_as_percent_of_the_mean_size": 8.2, "mean_absolute_difference_in_changes_between_members_as_percent_of_their_mean_size": 40.0}}}]}